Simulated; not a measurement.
{"material": "Pnma IrGe(001) on P4/nmm BiOBr(001)", "family": "metals on semiconductors and insulators", "design": {"substrate": "BiOBr", "film": "IrGe", "fit": 1}, "method": "One abrupt interface between two stoichiometric slabs in vacuum, at 0 K, with the film strained to the substrate. Indices are on the axes of each space group's standard setting. Each crystal was relaxed beforehand in r²SCAN+rVV10 in VASP. The learned potential PET-MAD ranked its faces and endings, and with D3 chose the arrangement, and but for magnetic metals and some other magnets set the film's thinning and inner displacements and each slab's far face, which DFT holds as they are. r²SCAN+rVV10 in our DFT code (PAW, 480 eV, dipole correction) relaxed up to 6 Å on each side of the interface, and the same atoms of each slab alone, for up to three pairs of endings. The values are those of the pair with the highest work of separation less the cost of its two cuts, which is the potential's less what the bare slabs gain in DFT. Band edges are those of the unstrained bulk crystals in HSE06, plus any spin–orbit shift, lined up by the atoms' potentials in each slab's middle, and followed to the interface along any field there. The spin–orbit shifts of BiOBr are HSE06's own, on that build. They're how far the whole zone's edges move, against the mean potential, when the coupling is turned on.", "check_against_measurements": {"summary": "The barriers were compared with published measurements on 249 pairs, whatever face was measured and with a pair's two barriers related by its measured gap, and were 0.45 eV off for electrons and 0.53 for holes (root mean square), with the largest misses on wide gaps. Their differences between two substrates under one metal beat predicting none, though for electrons only narrowly without the gaps of over 5 eV, but those between two metals on one substrate didn't: they were 0.44 eV off against 0.38, though 70% of those measured at 0.2 eV or more had the right sign. The works were compared with those of 62 pairs, mostly from liquid drops on ceramics or glass and then raised by 28% (the median by which the solid metals' calculated surface energies exceed their liquids' measured surface tensions), and were 0.76 J/m² too high on average, most of all on nitrides, SiC and diamond, and their differences were worse than predicting none (1.04 against 0.54 J/m²). The dipole is unchecked. Where two metals' barriers were calculated to differ by 0.65 eV or more, the measured difference was typically a third of that, so a ranking of metals is the calculation's, and may not hold in real contacts. The 25 electron barriers that were calculated at 0.6 eV or less, with 1.5 eV or more for holes, were 0.5 eV too low on average. About a fifth of the library was added after this comparison: most of its magnets, ordered alloys and semimetals, every crystal of over 24 atoms, and those with Pr, Nd or a noble gas. Eleven electron barriers with those metals, seven of them Cr's, were then 0.77 eV off, or 0.43 without Cr on BN, which was 2.2 eV too low. Three more were stopped unfinished.", "properties": {"electron barrier": {"bar": "missed, with an error in a change of substrate of 0.63 eV, against a bar of 0.40 and 1.31 for predicting no change", "least_change_taken_as_resolved": "0.65 eV"}, "hole barrier": {"bar": "missed, with an error in a change of substrate of 0.80 eV, against a bar of 0.40 and 1.71 for predicting no change", "least_change_taken_as_resolved": "0.8 eV"}}, "failed": {"a barrier's change between two metals on one substrate": "an error of 0.44 eV, against a bar of 0.40 and 0.38 for predicting no change", "work of separation": "an error in a change of 1.04 J/m², against a bar of 0.45 and 0.54 for predicting no change"}}, "known_limit": "Against measurements of liquid metals on crystals with a gap, this method's works of separation did worse than predicting no change. They are those of ideal, clean faces, and can be many times the measured ones, above all on diamond, SiC and nitrides.", "warnings": ["Nothing tests how far the two crystals would react in time, or whether this interface could be grown. Other faces, endings or oxygen contents can give very different values."], "caution": "Some of these results are doubtful; see the notes after them.", "substrate": {"formula": "BiOBr", "space_group": "P4/nmm", "lattice_lengths_A": [3.926, 3.926, 8.146], "face": "(001)", "cells_in_the_ending": 1, "outer_planes_before_relaxing": "Br, Bi at 1.5 Å, O₂ at 2.8 Å", "on_the_relaxed_bare_face": "each element's outermost atom lies at a depth of 0.0 Å for Br, 1.6 Å for Bi and 2.8 Å for O", "hse06_gap_eV": 2.68, "r2scan_rvv10_gap_without_spin_orbit_coupling_eV": 2.52, "spin_orbit_coupling_included": true, "bare_ionisation_energy_eV": 7.82, "bare_electron_affinity_eV": 5.14}, "film": {"formula": "IrGe", "space_group": "Pnma", "lattice_lengths_A": [5.56, 3.551, 6.255], "face": "(001)", "cells_in_the_ending": 1, "outer_planes_before_relaxing": "Ge, Ir at 0.8 Å, Ir at 1.3 Å, Ge at 2.2 Å", "on_the_relaxed_bare_face": "each element's outermost atom lies at a depth of 0.0 Å for Ge and 0.6 Å for Ir", "note": "The lattice lengths are the unstrained crystal's, and the bare levels the strained film's.", "bare_work_function_eV": 4.74}, "fit": "3 cells of IrGe(001) on 4 of BiOBr(001), with [100] along [110], in 61.6 Å² and 120 atoms; the film is strained by +4.2% and −0.1% in the plane and −2.2% along its normal", "values": {"electron_barrier_eV": null, "hole_barrier_eV": null, "work_of_separation_J_per_m2": 0.32, "shortest_distance_across_A": 3.11, "interface_dipole_eV": null}, "standard_errors": {"electron_barrier_eV": null, "hole_barrier_eV": null, "interface_dipole_eV": null}, "definitions": {"electron_barrier_eV": "The substrate's conduction edge less the Fermi level.", "hole_barrier_eV": "The Fermi level less the substrate's valence edge.", "work_of_separation_J_per_m2": "The energy to part the interface into two relaxed slabs, with the film still strained.", "shortest_distance_across_A": "The shortest distance between an atom of the substrate and one of the film.", "interface_dipole_eV": "How far joining raises the film's levels against the substrate's, from where a common vacuum level puts them.", "standard_errors": "Rough allowances for tied endings, a field in a slab, charge in r²SCAN's bands or a semimetal's gap on the k-mesh. They aren't statistical, and leave out the method's own error."}, "search": ["the learned potential PET-MAD, with D3's dispersion, relaxed 32 placings, and has a work of separation of 0.50 J/m² for this one", "BiOBr ends, before relaxing and in one cell of its face, in Br, Bi at 1.5 Å, O₂ at 2.8 Å", "IrGe ends, before relaxing and in one cell of its face, in Ge, Ir at 0.8 Å, Ir at 1.3 Å, Ge at 2.2 Å"], "other_endings": [], "bonding": "shortest distance across 3.11 Å (Ge–Br, the film's atom first); contacts within 1.17 times their covalent radii and 0.7 Å of both atoms' shortest: none", "structure": {"cell_A": [[3.926, 3.926, 0.0], [-7.851, 7.851, 0.0], [0.0, 0.0, 50.4]], "symbols": "Br Bi O O Bi Br Br Bi O O Bi Br Br Bi O O Bi Br Br Bi O O Bi Br Br Bi O O Bi Br Br Bi O O Bi Br Br Bi O O Bi Br Br Bi O O Bi Br Br Bi O O Bi Br Br Bi O O Bi Br Br Bi O O Bi Br Br Bi O O Bi Br Ge Ir Ir Ge Ge Ir Ir Ge Ge Ir Ir Ge Ge Ir Ir Ge Ge Ir Ir Ge Ge Ir Ir Ge Ge Ir Ir Ge Ge Ir Ir Ge Ge Ir Ir Ge Ge Ir Ir Ge Ge Ir Ir Ge Ge Ir Ir Ge", "substrate_atoms": 72, "positions_from_the_learned_potential_A": [[-1.97, 3.93, 7.49], [-3.93, 5.89, 9.09], [-0.0, 7.85, 10.33], [-1.97, 5.89, 10.33], [-1.97, 3.93, 11.57], [-3.93, 5.89, 13.11], [-1.96, 3.93, 15.67], [-3.93, 5.89, 17.21], [-3.93, 3.93, 18.46], [-1.96, 5.89, 18.46], [-1.96, 3.93, 19.71], [-3.93, 5.89, 21.26], [-1.96, 3.93, 23.81], [-3.93, 5.89, 25.3], [-0.0, 7.85, 26.58], [-1.96, 5.89, 26.58], [-1.97, 3.93, 27.78], [-3.91, 5.9, 29.44], [-1.97, 7.86, 7.49], [-3.93, 9.81, 9.09], [-3.93, 7.85, 10.33], [-1.97, 9.82, 10.33], [-1.97, 7.85, 11.57], [-3.93, 9.81, 13.11], [-1.96, 7.85, 15.67], [-3.93, 9.81, 17.21], [-3.93, 7.85, 18.46], [-5.89, 5.89, 18.46], [-1.96, 7.85, 19.71], [-3.93, 9.81, 21.26], [-1.96, 7.85, 23.81], [-3.94, 9.82, 25.3], [-3.93, 7.85, 26.58], [-1.97, 9.82, 26.58], [-1.97, 7.85, 27.77], [-3.96, 9.85, 29.38], [-5.89, 7.86, 7.49], [-0.01, 1.96, 9.09], [3.92, 3.93, 10.33], [1.96, 1.96, 10.33], [-5.89, 7.85, 11.57], [0.0, 1.96, 13.11], [-5.89, 7.85, 15.67], [0.0, 1.96, 17.21], [0.0, 0.0, 18.46], [-5.89, 9.81, 18.46], [-5.89, 7.85, 19.71], [0.0, 1.96, 21.26], [-5.89, 7.85, 23.81], [-0.0, 1.97, 25.31], [-0.0, 0.01, 26.58], [1.96, 1.96, 26.58], [-5.89, 7.85, 27.78], [-0.01, 1.95, 29.53], [1.96, 3.93, 7.49], [-0.01, 5.89, 9.09], [-0.0, 3.93, 10.33], [1.96, 5.89, 10.33], [1.96, 3.93, 11.57], [0.0, 5.89, 13.11], [1.96, 3.93, 15.67], [0.0, 5.89, 17.21], [0.0, 3.93, 18.46], [1.96, 5.89, 18.46], [1.96, 3.93, 19.71], [0.0, 5.89, 21.26], [1.96, 3.93, 23.81], [-0.0, 5.88, 25.3], [-0.0, 3.92, 26.58], [-1.96, 1.96, 26.58], [1.96, 3.93, 27.79], [0.04, 5.86, 29.38], [-4.45, 7.98, 42.91], [-6.92, 8.13, 42.27], [-4.96, 10.09, 41.85], [-2.48, 9.95, 41.13], [-6.18, 8.86, 40.04], [-3.68, 8.74, 39.34], [-5.65, 6.78, 38.8], [-4.25, 10.79, 38.05], [-4.44, 8.0, 37.0], [-6.99, 8.11, 36.22], [-5.01, 10.05, 35.72], [-2.51, 9.94, 35.03], [-6.22, 8.89, 33.91], [-3.76, 8.7, 33.24], [-5.7, 6.74, 32.81], [-4.18, 10.85, 32.2], [0.78, 2.74, 42.91], [-1.69, 2.89, 42.27], [0.28, 4.86, 41.85], [2.75, 4.72, 41.13], [-0.95, 3.63, 40.04], [1.55, 3.51, 39.34], [-0.42, 1.54, 38.8], [0.99, 5.56, 38.05], [0.8, 2.77, 37.0], [-1.71, 2.83, 36.22], [0.23, 4.81, 35.72], [2.73, 4.7, 34.94], [-0.94, 3.61, 33.9], [1.5, 3.47, 33.13], [-0.46, 1.51, 32.68], [1.02, 5.64, 32.2], [-1.84, 5.36, 42.91], [-4.31, 5.51, 42.27], [-2.34, 7.48, 41.85], [0.13, 7.33, 41.13], [-3.57, 6.24, 40.04], [-1.07, 6.12, 39.34], [-3.03, 4.16, 38.8], [-1.63, 8.17, 38.05], [-1.82, 5.38, 37.0], [-4.34, 5.48, 36.24], [-2.38, 7.44, 35.74], [0.12, 7.31, 35.03], [-3.57, 6.26, 33.94], [-1.12, 6.07, 33.24], [-3.08, 4.13, 32.81], [-1.6, 8.23, 32.28]], "relaxed_positions_A": [[-1.97, 3.93, 7.49], [-3.93, 5.89, 9.09], [-0.0, 7.85, 10.33], [-1.97, 5.89, 10.33], [-1.97, 3.93, 11.57], [-3.93, 5.89, 13.11], [-1.96, 3.93, 15.67], [-3.93, 5.89, 17.21], [-3.93, 3.93, 18.46], [-1.96, 5.89, 18.46], [-1.96, 3.93, 19.71], [-3.93, 5.89, 21.26], [-1.96, 3.93, 23.81], [-3.93, 5.89, 25.34], [0.0, 7.85, 26.58], [-1.96, 5.89, 26.59], [-1.97, 3.92, 27.83], [-3.9, 5.92, 29.4], [-1.97, 7.86, 7.49], [-3.93, 9.81, 9.09], [-3.93, 7.85, 10.33], [-1.97, 9.82, 10.33], [-1.97, 7.85, 11.57], [-3.93, 9.81, 13.11], [-1.96, 7.85, 15.67], [-3.93, 9.81, 17.21], [-3.93, 7.85, 18.46], [-5.89, 5.89, 18.46], [-1.96, 7.85, 19.71], [-3.93, 9.81, 21.26], [-1.96, 7.85, 23.81], [-3.93, 9.82, 25.35], [-3.92, 7.85, 26.59], [-1.96, 9.82, 26.58], [-1.97, 7.85, 27.82], [-3.94, 9.81, 29.35], [-5.89, 7.86, 7.49], [-0.01, 1.96, 9.09], [3.92, 3.93, 10.33], [1.96, 1.96, 10.33], [-5.89, 7.85, 11.57], [0.0, 1.96, 13.11], [-5.89, 7.85, 15.67], [0.0, 1.96, 17.21], [0.0, 0.0, 18.46], [-5.89, 9.81, 18.46], [-5.89, 7.85, 19.71], [0.0, 1.96, 21.26], [-5.89, 7.85, 23.81], [-0.0, 1.96, 25.35], [-0.0, 0.0, 26.59], [1.96, 1.96, 26.59], [-5.89, 7.85, 27.82], [-0.0, 1.96, 29.46], [1.96, 3.93, 7.49], [-0.01, 5.89, 9.09], [-0.0, 3.93, 10.33], [1.96, 5.89, 10.33], [1.96, 3.93, 11.57], [0.0, 5.89, 13.11], [1.96, 3.93, 15.67], [0.0, 5.89, 17.21], [0.0, 3.93, 18.46], [1.96, 5.89, 18.46], [1.96, 3.93, 19.71], [0.0, 5.89, 21.26], [1.96, 3.93, 23.81], [0.0, 5.89, 25.35], [-0.0, 3.92, 26.59], [-1.96, 1.96, 26.59], [1.96, 3.93, 27.83], [-0.0, 5.88, 29.35], [-4.45, 7.99, 42.94], [-6.92, 8.14, 42.3], [-4.95, 10.1, 41.89], [-2.48, 9.96, 41.16], [-6.18, 8.87, 40.07], [-3.68, 8.75, 39.37], [-5.64, 6.79, 38.83], [-4.24, 10.8, 38.08], [-4.43, 8.01, 37.03], [-6.96, 8.11, 36.27], [-5.01, 10.06, 35.75], [-2.51, 9.94, 35.07], [-6.21, 8.88, 33.95], [-3.73, 8.66, 33.25], [-5.71, 6.76, 32.83], [-4.19, 10.83, 32.28], [0.79, 2.75, 42.94], [-1.68, 2.9, 42.3], [0.28, 4.87, 41.89], [2.76, 4.73, 41.16], [-0.94, 3.64, 40.07], [1.56, 3.52, 39.37], [-0.41, 1.55, 38.83], [0.99, 5.57, 38.08], [0.8, 2.78, 37.03], [-1.72, 2.86, 36.27], [0.23, 4.82, 35.75], [2.74, 4.71, 35.03], [-0.94, 3.61, 33.96], [1.49, 3.46, 33.21], [-0.47, 1.5, 32.76], [1.01, 5.63, 32.28], [-1.83, 5.37, 42.94], [-4.3, 5.52, 42.3], [-2.33, 7.49, 41.89], [0.14, 7.34, 41.16], [-3.56, 6.25, 40.07], [-1.06, 6.13, 39.37], [-3.03, 4.17, 38.83], [-1.62, 8.18, 38.08], [-1.82, 5.39, 37.03], [-4.34, 5.48, 36.27], [-2.39, 7.44, 35.76], [0.11, 7.31, 35.07], [-3.6, 6.22, 33.97], [-1.17, 6.09, 33.25], [-3.06, 4.11, 32.83], [-1.56, 8.26, 32.23]], "largest_force_eV_per_A": 0.031}, "notes_on_the_results": {"warnings": ["The Fermi level has reached r²SCAN's own conduction band, whose carriers hold it back, so the barriers are less sure. The edges are read just behind the relaxed atoms.", "The comparison with measurements had no search of the whole zone, and took every spin–orbit shift from r²SCAN, so it doesn't test how the edges of BiOBr are found here."], "why_null": "Values of electron_barrier_eV, hole_barrier_eV and interface_dipole_eV that aren't known to be sound are left out."}, "run_times": ["structure search with the learned potential PET-MAD and D3 (120 atoms): 192 s on 16 vCPUs (AMD EPYC).", "r²SCAN+rVV10 potentials and edges of a bulk crystal in our DFT code (6 atoms): 6 s on 16 vCPUs (AMD EPYC).", "HSE06 band edges of a bulk crystal in our DFT code (6 atoms): 8 s on 16 vCPUs (AMD EPYC).", "r²SCAN+rVV10 relaxation of a slab in our DFT code, 3 runs (48 to 120 atoms): 50 to 731 s each on 16 vCPUs (Intel Xeon).", "r²SCAN+rVV10 single point of a slab in our DFT code (120 atoms): 482 s on 60 vCPUs (Intel Xeon).", "r²SCAN+rVV10 single point of a slab in our DFT code, 2 runs (48 to 72 atoms): 80 to 186 s each on 16 vCPUs (Intel Xeon).", "HSE06 band edges of BiOBr, at listed points and over the zone, in our DFT code (6 atoms): 13 s on 16 vCPUs (AMD EPYC).", "HSE06 band edges of BiOBr over the zone, without and with spin–orbit coupling, each started from r²SCAN, in our DFT code (6 atoms): 175 s on 16 vCPUs (Intel Xeon)."]}